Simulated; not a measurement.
{"property": "local vibrational modes of a defect", "host": "crystalline InGaZnO₄, with Ga and Zn ordered in rows", "formula": "InGaZnO4", "defect": "Li on a site of Zn paired with Si on a site of Ga", "symbol": "Li_Zn–Si_Ga", "charge": "0", "space_group_of_the_host": "P2/m", "series": ["Local modes of Si on a site of Ga paired with another defect, in crystalline InGaZnO₄, with Ga and Zn ordered in rows", "Local modes of Li_Zn–Si_Ga in crystalline InGaZnO₄, with Ga and Zn ordered in rows, by charge", "Local modes of Li_Zn–Si_Ga(0) across hosts"], "method": "Every value is calculated by DFT, and not measured, in the plane-wave PAW program VASP 6.6.1, and is in the meta-GGA r²SCAN unless it's under another method's name. The cell has 84 sites, on the lattice of r²SCAN in our DFT code, with one mean-value k-point, a cutoff of 500 eV and the PAW files Ga_d_GW, In_d, Li_sv_GW, O_GW_new, Si and Zn_GW. Each run began with a rough one in PBEsol. The form and spin that it starts from were the lowest at this charge in HSE06, in a search of many sites, shapes and spins in our DFT code, on an earlier build, in which this charge is stable for some Fermi levels. That leaves out states whose carrier spreads into the host's bands. Such a search misses a lower form in about 4% of cases. r²SCAN relaxed that start, and moved the light atom (Si#1) by ±0.02 Å along three axes. The other force constants began as the perfect supercell's in r²SCAN, with guessed springs for new bonds. Those that a local mode needs were then calculated, by further moves along it, until at least 95% of it lay along calculated moves. That analysis is by our own code. To compare methods, the screened hybrid HSE06 and the GGAs PBEsol and RPBE were each set to relax the defect in that cell, and to move it there along the highest of those modes, up to three (only the highest of a degenerate set), allowing for a small change in their shape. All keep that one lattice. Each method's own would change its values. There is no dispersion term, spin–orbit coupling, temperature or zero-point expansion of the lattice.", "lab_check": "For modes of heavier atoms, r²SCAN passed a check against 45 measured lines in semiconductors, with none in an oxide. It found no mode for one. Its harmonic values of the rest were 2.0% off on average and 9% at worst, and its changes between defects in one host were 8% off, with the right sign in 269 of the 270 that were over 3%. HSE06 was about 2% off, and PBEsol and RPBE 3 to 4% too low. Over both H and heavier atoms, 45 isotope shifts were 4.6% off. Most of the measured lines were read in abstracts, reviews and tables, and no mode in a gap of the host's bands was among them.", "known_error": "In 95 defects in oxides, nitrides and other crystals with wide gaps, a cell of about twice this size changed local modes by 0.5% on average and 2.6% at most, but for one that relaxed otherwise. A 2×2×2 k-mesh changed those of about 120 defects by 0.2% on average and 3% at most. Harder PAW files at 950 eV changed 115 defects' modes by 0.5% on average and 7% at most. Moving every atom changed three defects' by at most 0.2%. A mode near a band's edge can count as local in one cell and not in another, and one can be missed if it's weakly localised, above all in a gap, or if it lies mostly on a displaced neighbour. Under 1,000 cm⁻¹ HSE06's values, which come from its forces, are now and then rough. ", "definitions": "A local mode here lies outside the perfect crystal's phonon bands (over 1% above their top, or in a gap and 2.5% clear of them), and has at least 30% of its kinetic energy on the light atoms and their neighbours. The defect's other atoms may have modes of their own, which are given apart, and only where they were calculated and lie over 2% above the bands. The point group is that of the atoms within about 3 Å of the defect, to 0.05 Å. Modes that it makes degenerate are given as one, at their mean, since the cell's shape and its k-points can split them, and can lower the point group too. Wavenumbers are harmonic unless they're called anharmonic, and are for each element's commonest isotope. Whether a mode shows in infrared absorption or Raman scattering isn't calculated. A light atom's force constants and own wavenumbers are with every other atom held, along its three principal axes, and aren't lines of a spectrum. Its quartiles are those of the wavenumbers among which its kinetic energy along that axis is shared once all atoms move. Inside the host's bands these are rough, since they rest mostly on the perfect crystal's force constants, and are no sharp lines. A small v is a vacancy.", "notes": ["PBEsol has no value for a mode that may mix strongly with others in that method, or that it found unstable.", "RPBE has no value for a mode that may mix strongly with others in that method, or that it found unstable."], "structure_in_r²SCAN": {"shape": "One Li lies on a 5-fold site of Zn, with 5 O at 1.94 to 2.32 Å. One Si lies on a 5-fold site of Ga, with 4 O at 1.64 to 1.68 Å. Those two atoms are 3.35 Å apart.", "point_group": "C1", "atoms_Å": {"Si#1": "0.000 0.000 0.000", "O#2": "-0.062 1.595 0.379", "O#3": "-1.372 -0.823 0.373", "O#4": "1.396 -0.826 0.387", "O#5": "0.040 -0.016 -1.684", "Li#6": "1.735 2.856 0.239"}, "largest_force_left_eV/Å": 0.01}, "electrons_in_r²SCAN": {"net_spin_μB": 0, "least_gap_within_one_spin_at_the_k_point_eV": 2.93, "energies_of_other_net_spins_above_it_unrelaxed_eV": {"2 μB": 2.93}}, "top_of_the_host's_phonon_bands_in_r²SCAN": "697 cm⁻¹, from the force constants of a perfect cell of 168 sites. Those lack the long-range field of the longest longitudinal optical waves, which may lie higher, or in a gap. Without that field a gap among the optical bands can also close, and a mode in it then isn't listed.", "local_modes": [{"r²SCAN_wavenumber_cm⁻¹": 903, "degeneracy": 1, "lies": "29% above the host's phonon bands", "shares_of_its_kinetic_energy": {"Si#1": 0.43, "O#2": 0.33, "O#3": 0.19}, "moves_for_a_longest_of_1": {"Si#1": "-0.25 -0.83 -0.02", "O#2": "-0.10 0.97 0.21", "O#3": "0.60 0.42 -0.14", "O#4": "-0.11 0.13 -0.03", "Li#6": "0.10 0.03 -0.01"}, "changes_of_bonds_with_those_moves": {"Si#1–O#2": 1.8, "Si#1–O#3": -1.36, "Si#1–O#4": -0.36}, "isotopes_in_r²SCAN": [{"change": "³⁰Si in place of ²⁸Si at Si#1", "wavenumber_cm⁻¹": 890, "shift_cm⁻¹": -13.0}], "by_method_cm⁻¹": {"r²SCAN": 903, "HSE06": 911, "PBEsol": 870, "RPBE": 880}, "methods'_range_as_%_of_their_mean": 4.6}, {"r²SCAN_wavenumber_cm⁻¹": 873, "degeneracy": 1, "lies": "25% above the host's phonon bands", "shares_of_its_kinetic_energy": {"Si#1": 0.39, "O#3": 0.33, "O#2": 0.14, "O#4": 0.1}, "moves_for_a_longest_of_1": {"Si#1": "0.78 -0.23 -0.13", "O#2": "-0.13 0.62 0.13", "O#3": "-0.85 -0.49 0.20", "O#4": "-0.48 0.27 -0.11", "O#5": "-0.04 0.01 -0.04", "Li#6": "0.04 -0.04 -0.02"}, "changes_of_bonds_with_those_moves": {"Si#1–O#2": 0.92, "Si#1–O#3": 1.56, "Si#1–O#4": -1.3, "Si#1–O#5": -0.11}, "isotopes_in_r²SCAN": [{"change": "³⁰Si in place of ²⁸Si at Si#1", "wavenumber_cm⁻¹": 862, "shift_cm⁻¹": -11.0}, {"change": "¹⁸O in place of ¹⁶O at O#3", "wavenumber_cm⁻¹": 856, "shift_cm⁻¹": -17.7}], "by_method_cm⁻¹": {"r²SCAN": 873, "HSE06": 882, "PBEsol": 837, "RPBE": 850}, "methods'_range_as_%_of_their_mean": 5.2}, {"r²SCAN_wavenumber_cm⁻¹": 806, "degeneracy": 1, "lies": "16% above the host's phonon bands", "motion": "It's mostly a motion of other atoms, with under a tenth of its kinetic energy on Si#1.", "shares_of_its_kinetic_energy": {"O#5": 0.45, "O#4": 0.27, "O#2": 0.11, "O#3": 0.08, "Si#1": 0.06}, "moves_for_a_longest_of_1": {"Si#1": "-0.17 0.08 0.20", "O#2": "-0.09 0.47 0.13", "O#3": "-0.33 -0.22 0.10", "O#4": "0.62 -0.44 0.19", "O#5": "0.02 -0.01 -1.00", "Li#6": "-0.03 -0.04 0.00"}, "changes_of_bonds_with_those_moves": {"Si#1–O#2": 0.36, "Si#1–O#3": 0.26, "Si#1–O#4": 0.92, "Si#1–O#5": 1.2}, "isotopes_in_r²SCAN": [{"change": "³⁰Si in place of ²⁸Si at Si#1", "wavenumber_cm⁻¹": 804, "shift_cm⁻¹": -1.7}], "by_method_cm⁻¹": {"r²SCAN": 806, "HSE06": 813}, "methods'_range_as_%_of_their_mean": 0.8}, {"r²SCAN_wavenumber_cm⁻¹": 781, "degeneracy": 1, "lies": "12% above the host's phonon bands", "shares_of_its_kinetic_energy": {"Si#1": 0.28, "O#5": 0.26, "O#4": 0.25, "O#2": 0.08, "O#3": 0.06}, "moves_for_a_longest_of_1": {"Si#1": "0.22 -0.12 0.75", "O#2": "0.08 -0.52 -0.12", "O#3": "0.37 0.26 -0.08", "O#4": "-0.79 0.53 -0.22", "O#5": "0.02 0.00 -1.00", "Li#6": "-0.01 0.02 0.06"}, "changes_of_bonds_with_those_moves": {"Si#1–O#2": -0.59, "Si#1–O#3": -0.5, "Si#1–O#4": -1.39, "Si#1–O#5": 1.74}, "isotopes_in_r²SCAN": [{"change": "³⁰Si in place of ²⁸Si at Si#1", "wavenumber_cm⁻¹": 774, "shift_cm⁻¹": -7.4}]}], "light_atoms_in_r²SCAN": [{"atom": "Si#1", "neighbours_Å": {"O#2": 1.641, "O#3": 1.643, "O#4": 1.667, "O#5": 1.685}, "principal_axes": [{"axis": "-0.09 -1.00 -0.02", "force_constant_eV/Å²": 45.2, "own_wavenumber_cm⁻¹": 663, "quartiles_cm⁻¹": [310, 550, 900]}, {"axis": "0.99 -0.09 -0.08", "force_constant_eV/Å²": 42.1, "own_wavenumber_cm⁻¹": 640, "quartiles_cm⁻¹": [310, 540, 870]}, {"axis": "0.08 -0.03 1.00", "force_constant_eV/Å²": 28.1, "own_wavenumber_cm⁻¹": 523, "quartiles_cm⁻¹": [240, 440, 780]}]}], "bonds_by_method_Å": {"mean from Si#1 to O#2, O#3, O#4 and O#5": {"r²SCAN": 1.659, "HSE06": 1.657, "PBEsol": 1.68, "RPBE": 1.679}}, "host_crystal": {"primitive_cell_Å": ["6.6346 0.0248 0.0275", "-1.6479 2.8543 0.0000", "1.6985 0.9806 8.6074"], "supercell_matrices": {"84 sites": [[1, 2, -1], [0, -2, -1], [-1, 2, 0]]}}, "run_times": ["r²SCAN relaxation, force constants and local modes, in VASP, in the small cell (84 atoms): 6,465 s on 16 vCPUs (AMD EPYC).", "HSE06 relaxation and displacements, in VASP, in the small cell (84 atoms): 5,355 s on 32 vCPUs (Intel Xeon).", "PBEsol relaxation and displacements, in VASP, in the small cell (84 atoms): 1,220 s on 16 vCPUs (Intel Xeon).", "RPBE relaxation and displacements, in VASP, in the small cell (84 atoms): 1,737 s on 16 vCPUs (AMD EPYC).", "r²SCAN single point at another spin, in VASP, in the small cell (84 atoms): 569 s on 16 vCPUs (AMD EPYC)."]}